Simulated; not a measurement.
{"formula": "CsNpPo2", "space_group": "P6_3/mmc", "property": "effective masses", "method": {"name": "r²SCAN+rVV10 without spin–orbit coupling or phonons, as the bare bands' conductivity masses, averaged over each edge's carriers at 300 K", "program": "The DFT code and BoltzTraP2 26.3.1", "known_error": "We have no test on magnets or on f bands, whose masses depend strongly on the functional."}, "notes": ["A carrier's mass is the harmonic mean over directions.", "The distance to the next band is the least at one k-point, among the states within 0.1 eV of the edge.", "The masses are averaged over magnetic domains.", "The moments are held in their order, which a real crystal may have lost at 300 K. Another order, even of nearly the same energy, can halve or double a heavy mass.", "Values are capped at 50 mₑ. A heavier mass is only rough, and the interpolation's noise can make it far too light.", "The magnetic cell is 4 times as large as the crystal's primitive cell. That folds the bands, so the next band can be the same one, brought from another wavevector.", "In reality an actinide's 5f bands are much changed by spin–orbit coupling and by correlation, which are left out, so the figures for any edge that is made of them are only a rough guide.", "The remaining notes are on the crystal's structure and ground state.", "Nearly all the compounds of Po from which the hull is built are copies of like elements' compounds, so a missing competing phase is likelier than usual.", "A partly filled 5f shell has several states in r²SCAN, and a calculation can end in one that is up to 0.1 eV per atom above the lowest, with another gap and another ranking of the magnetic orders.", "The ground state's moments on neptunium are the spins alone, without the orbital moments that spin–orbit coupling brings. The real moments on neptunium, and their order, may be quite different, or they may vanish.", "The ground state leaves out spin–orbit coupling, which may narrow or close its gap.", "With moments on an open 5f shell, the gap in r²SCAN+rVV10 was typically one to two thirds of HSE06's in our tests, both without spin–orbit coupling, which may narrow them.", "r²SCAN+rVV10 can choose the wrong magnetic order, or give one to a crystal that really has none."], "caution": "Some of these results are doubtful; see the notes after them.", "structure": {"cell": {"a": 4.725, "c": 18.031}, "sites": [["Cs", "2c", "1/3", "2/3", 0.25], ["Np", "2a", 0, 0, 0], ["Po", "4f", "1/3", "2/3", 0.5993]], "relaxed_in": "r²SCAN+rVV10", "starting_structure": "a guess, made by putting other elements into another crystal's structure, with its cell estimated from like compounds, by learned potentials and a fit to DFT's volumes"}, "values": {"electron_mass_mₑ": 0.61, "electron_masses_by_direction_mₑ": {"in the ab plane": 0.55, "along c": 0.79}, "electron_density_of_states_mass_mₑ": 0.92, "effective_density_of_conduction_states_at_300_K_per_cm3": 2.2e+19, "distance_to_the_next_conduction_band_of_its_spin_eV": 0.0, "hole_mass_mₑ": 0.7, "hole_masses_by_direction_mₑ": {"in the ab plane": 0.46, "along c": "over 50"}, "hole_density_of_states_mass_mₑ": 2.3, "effective_density_of_valence_states_at_300_K_per_cm3": 8.5e+19, "distance_to_the_next_valence_band_of_its_spin_eV": 0.0}, "ground_state": {"method": "r²SCAN+rVV10", "program": "dft", "energy_above_hull_meV_per_atom": 0, "magnetic_order": "antiferromagnetic"}, "notes_on_the_results": {"notes": ["Holes: 0.46 mₑ in the ab plane and 510 along c, with a harmonic mean of 0.70. Their density-of-states mass, with all bands and valleys, is 2.25 mₑ. Two bands of one spin meet at the edge, to within 5 meV.", "The gap of these bands, 0.91 eV, is well under HSE06's, 1.62, so their edges may be other states than the real ones, or have other shapes.", "The remaining notes are on the crystal's structure and ground state.", "Four compounds that might be among its lowest competing phases went uncalculated, so the energy above the hull may be too low."]}, "run_times": {"this_property": ["r²SCAN+rVV10 single point with band energies, with its SCF unconverged, 9 runs (32 atoms, 48 k-points, spin-polarised): from 19 min (bands at 160 k-points) to 40 min (bands at 152 k-points) on 16 vCPUs (Intel Xeon), summing to 4.6 h.", "r²SCAN+rVV10 single point with band energies, 9 runs (32 atoms, 48 k-points, spin-polarised): from 36 min (bands at 160 k-points) to 61 min (bands at 178 k-points) on 32 vCPUs (Intel Xeon), summing to 6.9 h.", "BoltzTraP2, band interpolation and Boltzmann transport (32 atoms, 44 bands, 386 irreducible k-points): 9 s on 4 vCPUs (Intel Xeon).", "Together these used 294 vCPU-hours."]}}